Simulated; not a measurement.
{"series": "Wet etching by H₂PO₄⁻, with 3 further water molecules: Si(OH)₃ bound to SiH₃ through a bridge", "what_changes": "the bridge", "about": "These values are gathered from the members' own records, and the series may have further members that aren't given here. A pair of members is compared in the methods that have both. The methods disagree on it if two put it in opposite orders, each by more than any stated margin, and it's otherwise too close to tell if one is within that margin. Signs are counted likewise. A percentage is null where the mean size is within the margin. Agreement between methods doesn't show that they're right.", "quantities": [{"quantity": "the free-energy barrier at 25 °C, in kJ/mol, as the largest rise from the separate reactants, their complex or an intermediate", "methods_and_checks": ["Each cluster is a free molecule, whose name gives the bond that breaks after a dash, or as atoms 1 and 2 of its SMILES, and one step's rate isn't a film's etch rate. The functionals' values are def2-TZVPD single points by PySCF 2.15.1, in SMD water unless another continuum is named, on B3LYP-D4's structures, which a learned potential proposed, and with B3LYP-D4's vibrations. Any CCSD(T) is Psi4 1.11's DLPNO, with MP2's correction to the basis limit and ωB97M-V's solvation. The separate reactants are the cluster alone, and the etchant with its waters, each at 1 mol/L but for water, which is pure. Every method's barrier is along the path whose top is the lowest found by ωB97M-V, though it may start from a minimum beside that path, and every method's highest free energy is on that same path, which needn't be the lowest by the other methods. These calculations missed their check against measurements. ωB97M-V's barriers are 13 kJ/mol (17%) off on average for molecules in water, and order 49 of 53 clearly different pairs rightly, but its differences are about as far off as the measured ones are large. Against films' etch rates it's 27 kJ/mol (30%) off for Si, Ge and their compounds, and 44 (54%) too low for metals' oxides. It orders only 24 of 35 clear pairs of films rightly, and wrongly makes nitride faster than silica in dilute HF, and Ge slower than Si in H₂O₂."], "members": [{"member": "Si(OH)₃–OSiH₃", "note": "Associative.", "ωB97M-V": 61.8, "PBE0-D3(BJ)": 65.4, "r²SCAN-D4": 62.1, "LC-ωPBE-D3(BJ)": 64.2}, {"member": "Si(OH)₃–NHSiH₃", "note": "Associative.", "ωB97M-V": 60.9, "PBE0-D3(BJ)": 60.3, "r²SCAN-D4": 57.0, "LC-ωPBE-D3(BJ)": 58.0, "ωB97M-V in C-PCM": 63.4}, {"member": "Si(OH)₃–N(SiH₃)₂", "note": "Associative.", "ωB97M-V": 67.2, "PBE0-D3(BJ)": 62.1, "r²SCAN-D4": 56.9, "LC-ωPBE-D3(BJ)": 60.0, "ωB97M-V in C-PCM": 63.3}]}, {"quantity": "the path's highest free energy above the separate reactants at 25 °C, in kJ/mol", "methods_and_checks": ["Each cluster is a free molecule, whose name gives the bond that breaks after a dash, or as atoms 1 and 2 of its SMILES, and one step's rate isn't a film's etch rate. The functionals' values are def2-TZVPD single points by PySCF 2.15.1, in SMD water unless another continuum is named, on B3LYP-D4's structures, which a learned potential proposed, and with B3LYP-D4's vibrations. Any CCSD(T) is Psi4 1.11's DLPNO, with MP2's correction to the basis limit and ωB97M-V's solvation. The separate reactants are the cluster alone, and the etchant with its waters, each at 1 mol/L but for water, which is pure. Every method's barrier is along the path whose top is the lowest found by ωB97M-V, though it may start from a minimum beside that path, and every method's highest free energy is on that same path, which needn't be the lowest by the other methods. These calculations missed their check against measurements. ωB97M-V's barriers are 13 kJ/mol (17%) off on average for molecules in water, and order 49 of 53 clearly different pairs rightly, but its differences are about as far off as the measured ones are large. Against films' etch rates it's 27 kJ/mol (30%) off for Si, Ge and their compounds, and 44 (54%) too low for metals' oxides. It orders only 24 of 35 clear pairs of films rightly, and wrongly makes nitride faster than silica in dilute HF, and Ge slower than Si in H₂O₂."], "members": [{"member": "Si(OH)₃–OSiH₃", "ωB97M-V": 61.8, "PBE0-D3(BJ)": 63.8, "r²SCAN-D4": 59.5, "LC-ωPBE-D3(BJ)": 64.2}, {"member": "Si(OH)₃–NHSiH₃", "ωB97M-V": 60.9, "PBE0-D3(BJ)": 58.1, "r²SCAN-D4": 53.9, "LC-ωPBE-D3(BJ)": 58.0, "ωB97M-V in C-PCM": 59.7}, {"member": "Si(OH)₃–N(SiH₃)₂", "ωB97M-V": 67.2, "PBE0-D3(BJ)": 62.1, "r²SCAN-D4": 56.8, "LC-ωPBE-D3(BJ)": 60.0, "ωB97M-V in C-PCM": 63.3}]}]}